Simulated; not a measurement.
{"formula": "Fr3P", "space_group": "P6_3/mmc", "property": "plasma frequency and Fermi velocity", "method": {"name": "r²SCAN+rVV10", "program": "The DFT code and BoltzTraP2 26.3.1", "known_error": "In our tests on 28 metals, its plasma frequencies missed the measured ones by 13% in the median and were mostly too high, most of all in the magnets Fe and FeSn, at 1.7 and 2.6 times the measured."}, "notes": ["BoltzTraP2 interpolated the bands from 336 irreducible k-points. The sums over the Fermi surface are at 300 K, without spin–orbit coupling. The plasma frequency is Drude's, unscreened. All electrons are taken to have one mean free path λ, which isn't calculated. Correlations that make electrons heavier are left out.", "The remaining notes are on the crystal's structure and ground state.", "Nearly all the compounds of Fr from which the hull is built are copies of like elements' compounds, so a missing competing phase is likelier than usual."], "caution": "Some of these results are doubtful; see the notes after them.", "values": {"plasma_frequency_eV": 0.64, "rms_fermi_velocity_1e5_m_per_s": 2.29, "resistivity_times_mean_free_path_1e-16_ohm_m2": 419, "lowest_plasma_frequency_eV": 0.63, "highest_plasma_frequency_eV": 0.64, "resistivity_times_mean_free_path_along_best_axis_1e-16_ohm_m2": 412, "resistivity_times_mean_free_path_along_worst_axis_1e-16_ohm_m2": 433}, "structure": {"cell": {"a": 6.282, "c": 11.236}, "sites": [["Fr", "2b", 0, 0, 0.25], ["Fr", "4f", "1/3", "2/3", 0.5786], ["P", "2c", "1/3", "2/3", 0.25]], "relaxed_in": "r²SCAN+rVV10", "starting_structure": "a guess, made by putting other elements into another crystal's structure, with its cell estimated from like compounds, by learned potentials and a fit to DFT's volumes"}, "ground_state": {"method": "r²SCAN+rVV10", "program": "dft", "energy_above_hull_meV_per_atom": 26, "magnetic_order": "none"}, "notes_on_the_results": {"notes": ["The plasma frequency is 0.63 eV in the ab plane and 0.64 along c, with a root mean square of 0.64. On their own k-mesh, these sums have 0.14 states per eV and atom at the Fermi level.", "The resistivity times λ is 412 × 10⁻¹⁶ Ω m² in the ab plane and 433 along c, with a harmonic mean of 419.", "In this method it has few carriers, whose number rests on a slight overlap of the bands, so these figures are only rough.", "The remaining notes are on the crystal's structure and ground state.", "Another structure of this formula, one built by analogy with a form of Cs₃As, in space group P6_3cm, lies 19 meV per atom below the crystal.", "The ground state's bands, in r²SCAN+rVV10, touch or overlap only slightly, and that functional can close a real gap.", "Spin–orbit coupling takes the ground state's density of states at the Fermi level from 0.15 to 0.00 per eV per atom."]}, "run_times": {"this_property": ["r²SCAN+rVV10 single point with band energies, 7 runs (8 atoms, 196 k-points): from 9 s (bands at 30 k-points) to 93 s (bands at 336 k-points) on 16 vCPUs, summing to 5.7 min.", "BoltzTraP2, band interpolation and Boltzmann transport, 4 runs (8 atoms, 5 bands): from 2 s (64 irreducible k-points) to 4 s (336 irreducible k-points) on 4 vCPUs (AMD EPYC), summing to 12 s.", "Together these used 92 vCPU-minutes."]}}